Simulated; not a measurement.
{"formula": "FeVTe4", "space_group": "Pmn2_1", "property": "Bader charges", "method": {"name": "r²SCAN+rVV10, with Bader's analysis of the density", "program": "our DFT code", "known_error": "In our tests on over 100 crystals, our DFT code's and VASP's mean charges of an element differed by 0.01 e in the median, and by about 0.3 e at most, in perchlorates, where our DFT code's match a calculation with all the electrons."}, "notes": ["Sites are numbered by element in the order of the structure's list, and are given only where an element's atoms differ by 0.05 e or more.", "A Bader charge is not an oxidation state: in a salt it's usually smaller, and in an alloy it also counts how the atoms share the space.", "Our own script averages the atoms' charges, and gives any maximum of the density on a bond between two like atoms of a non-metal or metalloid to those atoms.", "Electrons between the atoms, as in an electride, count as an atom's unless the density has a maximum there.", "The values leave out spin–orbit coupling.", "The remaining notes are on the crystal's structure and ground state.", "r²SCAN+rVV10 can give a metal moments that are too large, or that the real one lacks, and can choose the wrong order."], "structure": {"cell": {"a": 3.658, "b": 12.541, "c": 13.038}, "sites": [["Fe", "2a", 0, 0.0384, 0], ["Fe", "2a", 0, 0.2604, 0.4899], ["V", "2a", 0, 0.5436, 0.003], ["V", "2a", 0, 0.7646, 0.494], ["Te", "2a", 0, 0.0705, 0.3941], ["Te", "2a", 0, 0.175, 0.8542], ["Te", "2a", 0, 0.3487, 0.1073], ["Te", "2a", 0, 0.3933, 0.6405], ["Te", "2a", 0, 0.5694, 0.392], ["Te", "2a", 0, 0.6857, 0.8558], ["Te", "2a", 0, 0.8479, 0.0929], ["Te", "2a", 0, 0.9125, 0.6378]], "relaxed_in": "r²SCAN+rVV10", "starting_structure": "a guess, made by putting other elements into a known structure and scaling its cell"}, "values": {"mean_charges_e": {"Fe": 0.44, "V": 1.12, "Te": -0.39}, "charges_of_unlike_sites_e": {"Te1": -0.14, "Te2": -0.52, "Te3": -0.52, "Te4": -0.49, "Te5": -0.52, "Te6": -0.38, "Te7": -0.11, "Te8": -0.43}, "mean_basin_volumes_Å3": {"Fe": 12.1, "V": 11.2, "Te": 31.6}}, "ground_state": {"method": "r²SCAN+rVV10", "program": "our DFT code", "energy_above_hull_meV_per_atom": 71, "magnetic_order": "ferrimagnetic"}, "run_times": {"this_property": ["Our DFT code, r²SCAN+rVV10 single point with Bader charges (24 atoms, 144 k-points, spin-polarised): 11 min on 16 vCPUs (Intel Xeon)."]}}